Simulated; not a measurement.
{"solid": "ZrB12", "about": "A crystal that was calculated as a possible film or rival in conductors' atomic layer deposition. It may be unstable, or no solid at these temperatures. It was relaxed from a database's structure, with no shaking. No other forms were searched, so this needn't be the lowest or the usual one.", "method": "Plane-wave PAW DFT, with no Hubbard U or spin–orbit coupling. rev-vdW-DF2 made the structures, and the other functionals are single points on those. Each energy had a search for lower electronic states, and is extrapolated to no smearing. optB88-vdW is close kin to rev-vdW-DF2, so their agreement shows little, and RPBE has no dispersion, which leaves layered and molecular crystals strained or unbound. Every functional's thermal terms come from rev-vdW-DF2's harmonic phonons (by phonopy), at a fixed volume, with no electronic, magnetic or configurational entropy. Melting, sublimation and other changes of phase are ignored.", "lab_check": "This sort of solid hasn't been checked against measurements here.", "formation_in_eV_an_atom": {"from": "solid Zr and α-boron", "static_energy": {"rev-vdW-DF2": -0.232, "r²SCAN+rVV10": -0.235, "optB88-vdW": -0.231, "RPBE": -0.214}, "agreement_on_that": "The methods agree on the sign, and range over 0.02 eV an atom, or 9% of their mean.", "enthalpy_at_298_K": {"rev-vdW-DF2": -0.235, "r²SCAN+rVV10": -0.238, "optB88-vdW": -0.234, "RPBE": -0.217}, "free_energy_at_200_°C": {"rev-vdW-DF2": -0.242, "r²SCAN+rVV10": -0.245, "optB88-vdW": -0.24, "RPBE": -0.224}, "free_energy_at_300_°C": {"rev-vdW-DF2": -0.244, "r²SCAN+rVV10": -0.246, "optB88-vdW": -0.242, "RPBE": -0.226}, "free_energy_at_400_°C": {"rev-vdW-DF2": -0.245, "r²SCAN+rVV10": -0.248, "optB88-vdW": -0.244, "RPBE": -0.227}}, "in_rev-vdW-DF2": {"space_group": "Fm-3m (225)", "volume_in_Å³_an_atom": 7.76, "shortest_distances_in_Å": {"B–B": 1.678, "B–Zr": 2.744}, "structure": {"cell": {"a_Å": 5.226, "b_Å": 5.226, "c_Å": 5.226, "alpha": 60.0, "beta": 60.0, "gamma": 60.0}, "fractional_positions": "Zr 0.0000 0.0000 0.0000; B 0.5000 0.1606 0.5000; B 0.5000 0.8394 0.5000; B 0.8394 0.5000 0.5000; B 0.5000 0.8394 0.1606; B 0.1606 0.5000 0.8394; B 0.8394 0.5000 0.1606; B 0.5000 0.5000 0.8394; B 0.1606 0.8394 0.5000; B 0.5000 0.1606 0.8394; B 0.5000 0.5000 0.1606; B 0.8394 0.1606 0.5000; B 0.1606 0.5000 0.5000"}, "phonons": {"atoms_in_the_supercell": 78, "highest_in_cm⁻¹_with_no_LO–TO_splitting": 1090, "zero_point_energy_in_eV_an_atom": 0.116, "entropy_at_298_K_in_J/K_a_mole_of_formula_units": 123.3}}, "run_times": ["rev-vdW-DF2 relaxation of a crystal (13 atoms): 14 s on 16 vCPUs (Intel Xeon).", "rev-vdW-DF2 single point, with a search for lower electronic states (13 atoms): 9 s on 16 vCPUs (Intel Xeon).", "r²SCAN+rVV10 single point, with a search for lower electronic states (13 atoms): 12 s on 16 vCPUs (AMD EPYC).", "optB88-vdW single point, with a search for lower electronic states (13 atoms): 8 s on 16 vCPUs (AMD EPYC).", "RPBE single point, with a search for lower electronic states (13 atoms): 7 s on 16 vCPUs (AMD EPYC).", "rev-vdW-DF2 forces for phonopy's finite displacements, in the DFT code (78 atoms): 531 s on 16 vCPUs (Intel Xeon)."]}